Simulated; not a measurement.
{"formula": "Ra2BiCmO6", "space_group": "C2/m", "property": "magnetic ordering temperature, exchange couplings and magnons", "method": {"name": "r²SCAN fit to collinear orders' energies, with a classical Monte Carlo", "program": "The DFT code and UppASD 6.0.2", "known_error": "Our tests had too few crystals with such spins to give its error."}, "notes": ["These values belong to the calculated collinear order, which may well not be the real one, and another order would have others.", "The couplings are from the energies of collinear orders, with the relaxed crystal held. 18 runs were made, in cells of up to 40 atoms. The k-meshes have 32 to 64 points.", "The Curie–Weiss temperature is much rougher than an ordering temperature, and can have the wrong sign where couplings compete.", "With the same couplings, quantum spins S would have mean-field and Curie–Weiss temperatures (S + 1)/S times as large as these classical ones.", "The remaining notes are on the crystal's structure and ground state.", "Nearly all the compounds of Cm and Ra from which the hull is built are copies of like elements' compounds, so a missing competing phase is likelier than usual.", "The ground state's two gaps alone don't show whether spin–orbit coupling has inverted the bands.", "With spin–orbit coupling a gap in r²SCAN is usually too narrow, unless the bands are inverted, so it needn't be nearer the real one than the gap without.", "r²SCAN can choose the wrong magnetic order, or give one to a crystal that really has none."], "caution": "Some of these results are doubtful; see the notes after them.", "structure": {"cell": {"a": 10.778, "b": 6.22, "c": 6.238, "beta": 125.32}, "sites": [["Ra", "4i", 0.2503, 0, 0.7511], ["Bi", "2a", 0, 0, 0], ["Cm", "2d", 0, 0.5, 0.5], ["O", "4i", 0.2401, 0, 0.273], ["O", "8j", 0.0169, 0.2408, 0.777]], "relaxed_in": "r²SCAN", "starting_structure": "a guess, made by putting other elements into another crystal's structure, with its cell estimated from like compounds, by learned potentials and a fit to DFT's volumes"}, "values": {"neel_temperature_K": null}, "ground_state": {"method": "r²SCAN", "program": "dft", "energy_above_hull_meV_per_atom": 0, "magnetic_order": "antiferromagnetic"}, "notes_on_the_results": {"notes": ["Because of the f moments of Cm, none of the figures below is given as a value.", "They are fitted to E = −Σ J e·e over pairs of unit vectors, so a positive J favours parallel spins. There are 6 couplings, out to 8.8 Å, which take in those of longer bonds. The fit misses the energies by 0.30 meV per spin, where those energies span 16 meV per spin. So large a misfit could hide weak couplings that matter, so the results are rough. The spins are Cm 7.0 μB, by the orders' net moments. Spin–orbit coupling is left out, and the functional describes the f moments of Cm badly, so what follows may be far from the truth.", "The chief couplings in meV, each with the first atom's number of such neighbours and how their spins lie: Cm–Cm −1.87 (2 at 6.23 Å, opposed), −1.83 (4 at 6.23 Å, half opposed), −1.82 (4 at 6.23 Å, half opposed), −1.81 (2 at 6.23 Å, opposed), −0.38 (2 at 8.80 Å, parallel), −0.33 (4 at 8.80 Å, parallel).", "All of one atom's couplings add up to: Cm +5.27 meV. In such a sum each counts as positive where it favours this order. In the model, parallel spins lie 15 meV per spin above this order, with the structure held.", "Cooled in UppASD, the model ends in another collinear order, 0.76 meV per spin below this order. That gain is 22.5% of the cooled state's energy. In that state the Cm–Cm pairs at 6.23 Å that are opposed in this order have a mean cosine of −0.50, and the Cm–Cm pairs at 6.23 Å that are parallel in this order have a mean cosine of 0.00.", "In a classical Monte Carlo (UppASD) the cooled state orders at 11 K, against 26 K in mean field. That state isn't the collinear order that was calculated. The Curie–Weiss temperature is −93 K for these classical spins.", "The remaining notes are on the crystal's structure and ground state.", "At its size, the gap in r²SCAN is typically 20 to 40% too narrow, by our tests, and can be under half the real one."]}, "run_times": {"this_property": ["r²SCAN single point, 18 runs (spin-polarised): from 17 s (20 atoms, 60 k-points) to 2.7 min (40 atoms, 36 k-points) on 16 vCPUs, summing to 17 min.", "UppASD, classical Heisenberg Monte Carlo temperature scan with the model's ground state (2 spins and 18 couplings per cell, supercells of some thousands of spins): 26 s on 16 vCPUs (Intel Xeon).", "Together these used 4.6 vCPU-hours."]}}